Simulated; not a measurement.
{"material": "Pm-3m NbIr₃(111) on P6₃mc AlN(11-20)", "family": "metals on semiconductors and insulators", "design": {"substrate": "AlN", "film": "NbIr3", "fit": 1}, "method": "One abrupt interface between two stoichiometric slabs in vacuum, at 0 K, with the film strained to the substrate. Indices are on the axes of each space group's standard setting. Each crystal was relaxed beforehand in r²SCAN+rVV10 in VASP. The learned potential PET-MAD ranked its faces and endings, and with D3 chose the arrangement, and but for magnetic metals and some other magnets set the film's thinning and inner displacements and each slab's far face, which DFT holds as they are. r²SCAN+rVV10 in our DFT code (PAW, 480 eV, dipole correction) relaxed up to 6 Å on each side of the interface, and the same atoms of each slab alone, for up to three pairs of endings. The values are those of the pair with the highest work of separation less the cost of its two cuts, which is the potential's less what the bare slabs gain in DFT. Band edges are those of the unstrained bulk crystals in HSE06, plus any spin–orbit shift from r²SCAN in VASP, lined up by the atoms' potentials in each slab's middle, and followed to the interface along any field there.", "check_against_measurements": {"summary": "The barriers were compared with published measurements on 249 pairs, whatever face was measured and with a pair's two barriers related by its measured gap, and were 0.45 eV off for electrons and 0.53 for holes (root mean square), with the largest misses on wide gaps. Their differences between two substrates under one metal beat predicting none, though for electrons only narrowly without the gaps of over 5 eV, but those between two metals on one substrate didn't: they were 0.44 eV off against 0.38, though 70% of those measured at 0.2 eV or more had the right sign. The works were compared with those of 62 pairs, mostly from liquid drops on ceramics or glass and then raised by 28% (the median by which the solid metals' calculated surface energies exceed their liquids' measured surface tensions), and were 0.76 J/m² too high on average, most of all on nitrides, SiC and diamond, and their differences were worse than predicting none (1.04 against 0.54 J/m²). The dipole is unchecked. Where two metals' barriers were calculated to differ by 0.65 eV or more, the measured difference was typically a third of that, so a ranking of metals is the calculation's, and may not hold in real contacts. The 25 electron barriers that were calculated at 0.6 eV or less, with 1.5 eV or more for holes, were 0.5 eV too low on average. About a fifth of the library was added after this comparison: most of its magnets, ordered alloys and semimetals, every crystal of over 24 atoms, and those with Pr, Nd or a noble gas. Eleven electron barriers with those metals, seven of them Cr's, were then 0.77 eV off, or 0.43 without Cr on BN, which was 2.2 eV too low. Three more were stopped unfinished.", "properties": {"electron barrier": {"bar": "missed, with an error in a change of substrate of 0.63 eV, against a bar of 0.40 and 1.31 for predicting no change", "least_change_taken_as_resolved": "0.65 eV"}, "hole barrier": {"bar": "missed, with an error in a change of substrate of 0.80 eV, against a bar of 0.40 and 1.71 for predicting no change", "least_change_taken_as_resolved": "0.8 eV"}}, "failed": {"a barrier's change between two metals on one substrate": "an error of 0.44 eV, against a bar of 0.40 and 0.38 for predicting no change", "work of separation": "an error in a change of 1.04 J/m², against a bar of 0.45 and 0.54 for predicting no change"}}, "known_limit": "Against measurements of liquid metals on crystals with a gap, this method's works of separation did worse than predicting no change. They are those of ideal, clean faces, and can be many times the measured ones, above all on diamond, SiC and nitrides.", "warnings": ["Nothing tests how far the two crystals would react in time, or whether this interface could be grown. Other faces, endings or oxygen contents can give very different values."], "substrate": {"formula": "AlN", "space_group": "P6_3mc", "lattice_lengths_A": [3.102, 3.102, 4.972], "face": "(11-20)", "cells_in_the_ending": 1, "outer_planes_before_relaxing": "Al₂N₂, Al₂N₂ at 1.6 Å", "on_the_relaxed_bare_face": "each element's outermost atom lies at a depth of 0.0 Å for N and 0.2 Å for Al", "hse06_gap_eV": 5.64, "r2scan_rvv10_gap_without_spin_orbit_coupling_eV": 4.88, "spin_orbit_coupling_included": false, "bare_ionisation_energy_eV": 6.84, "bare_electron_affinity_eV": 1.2}, "film": {"formula": "NbIr3", "space_group": "Pm-3m", "lattice_lengths_A": [3.888, 3.888, 3.888], "face": "(111)", "cells_in_the_ending": 1, "outer_planes_before_relaxing": "NbIr₃, NbIr₃ at 2.2 Å", "on_the_relaxed_bare_face": "each element's outermost atom lies at a depth of 0.0 Å for Nb and 0.0 Å for Ir", "note": "The lattice lengths are the unstrained crystal's, and the bare levels the strained film's.", "bare_work_function_eV": 5.29}, "fit": "2 cells of NbIr₃(111) on 2 of AlN(11-20), with [10-1] along [1-100], in 53.4 Å² and 144 atoms; the film is strained by +4.4% and −2.3% in the plane and −0.3% along its normal", "values": {"electron_barrier_eV": 3.08, "hole_barrier_eV": 2.56, "work_of_separation_J_per_m2": 2.89, "shortest_distance_across_A": 2.06, "interface_dipole_eV": 1.01}, "standard_errors": {}, "definitions": {"electron_barrier_eV": "The substrate's conduction edge less the Fermi level.", "hole_barrier_eV": "The Fermi level less the substrate's valence edge.", "work_of_separation_J_per_m2": "The energy to part the interface into two relaxed slabs, with the film still strained.", "shortest_distance_across_A": "The shortest distance between an atom of the substrate and one of the film.", "interface_dipole_eV": "How far joining raises the film's levels against the substrate's, from where a common vacuum level puts them."}, "search": ["the learned potential PET-MAD, with D3's dispersion, relaxed 32 placings, and has a work of separation of 2.98 J/m² for this one", "AlN ends, before relaxing and in one cell of its face, in Al₂N₂, Al₂N₂ at 1.6 Å", "NbIr₃ ends, before relaxing and in one cell of its face, in NbIr₃, NbIr₃ at 2.2 Å"], "other_endings": [], "bonding": "shortest distance across 2.06 Å (Nb–N, the film's atom first); contacts within 1.17 times their covalent radii and 0.7 Å of both atoms' shortest: Nb–N 1.9 per nm² at 2.06 Å, Ir–N 5.6 per nm² at 2.17–2.19 Å, Ir–Al 16.8 per nm² at 2.50–2.86 Å, Nb–Al 1.9 per nm² at 2.92 Å", "structure": {"cell_A": [[0.0, 5.372, 0.0], [-9.944, 0.0, 0.0], [0.0, 0.0, 44.8]], "symbols": "Al Al N N Al Al N N Al Al N N Al Al N N Al Al N N Al Al N N Al Al N N Al Al N N Al Al N N Al Al N N Al Al N N Al Al N N Al Al N N Al Al N N Al Al N N Al Al N N Al Al N N Al Al N N Al Al N N Al Al N N Al Al N N Al Al N N Al Al N N Al Al N N Nb Ir Ir Ir Nb Ir Ir Ir Nb Ir Ir Ir Nb Ir Ir Ir Nb Ir Ir Ir Nb Ir Ir Ir Nb Ir Ir Ir Nb Ir Ir Ir Nb Ir Ir Ir Nb Ir Ir Ir Nb Ir Ir Ir Nb Ir Ir Ir", "substrate_atoms": 96, "positions_from_the_learned_potential_A": [[-0.1, 0.73, 7.46], [-2.59, 4.64, 7.46], [-1.86, 0.9, 7.29], [-4.35, 4.48, 7.29], [-9.94, 3.57, 8.77], [-2.48, 1.8, 8.77], [-1.89, 3.58, 8.81], [-4.38, 1.79, 8.81], [-0.01, 0.89, 10.38], [-2.49, 4.48, 10.38], [-1.91, 0.91, 10.37], [-4.39, 4.47, 10.36], [-0.01, 3.58, 11.92], [-2.49, 1.79, 11.92], [-1.9, 3.58, 11.92], [-4.39, 1.79, 11.92], [-0.01, 0.9, 13.47], [-2.49, 4.48, 13.47], [-1.91, 0.9, 13.47], [-4.39, 4.48, 13.47], [-0.01, 3.58, 15.02], [-2.49, 1.79, 15.02], [-1.91, 3.58, 15.02], [-4.39, 1.79, 15.02], [-0.01, 0.9, 16.57], [-2.49, 4.48, 16.57], [-1.91, 0.9, 16.57], [-4.39, 4.48, 16.57], [-0.01, 3.58, 18.12], [-2.49, 1.79, 18.12], [-1.91, 3.58, 18.12], [-4.39, 1.79, 18.12], [-0.01, 0.89, 19.66], [-2.49, 4.49, 19.66], [-1.9, 0.9, 19.67], [-4.39, 4.48, 19.66], [-0.01, 3.58, 21.21], [-2.5, 1.82, 21.19], [-1.91, 3.61, 21.23], [-4.39, 1.8, 21.21], [-0.01, 0.89, 22.77], [-2.51, 4.55, 22.76], [-1.89, 0.93, 22.76], [-4.39, 4.51, 22.73], [-9.93, 3.59, 24.27], [-2.54, 1.97, 24.14], [-1.85, 3.66, 24.24], [-4.36, 1.87, 24.19], [-5.07, 0.73, 7.46], [-7.56, 4.64, 7.46], [-6.84, 0.9, 7.29], [-9.32, 4.48, 7.29], [-4.97, 3.57, 8.77], [-7.46, 1.8, 8.77], [-6.87, 3.58, 8.81], [-9.35, 1.79, 8.81], [-4.98, 0.89, 10.38], [-7.47, 4.48, 10.38], [-6.88, 0.91, 10.37], [-9.37, 4.47, 10.36], [-4.98, 3.58, 11.92], [-7.47, 1.79, 11.92], [-6.88, 3.58, 11.92], [-9.36, 1.79, 11.92], [-4.98, 0.9, 13.47], [-7.47, 4.48, 13.47], [-6.88, 0.9, 13.47], [-9.36, 4.48, 13.47], [-4.98, 3.58, 15.02], [-7.47, 1.79, 15.02], [-6.88, 3.58, 15.02], [-9.36, 1.79, 15.02], [-4.98, 0.9, 16.57], [-7.47, 4.48, 16.57], [-6.88, 0.9, 16.57], [-9.36, 4.48, 16.57], [-4.98, 3.58, 18.12], [-7.47, 1.79, 18.12], [-6.88, 3.58, 18.12], [-9.36, 1.79, 18.12], [-4.98, 0.89, 19.66], [-7.47, 4.47, 19.67], [-6.88, 0.88, 19.66], [-9.36, 4.48, 19.67], [-4.99, 3.58, 21.19], [-7.47, 1.77, 21.2], [-6.88, 3.56, 21.22], [-9.37, 1.79, 21.22], [-5.0, 0.89, 22.76], [-7.46, 4.43, 22.77], [-6.87, 0.83, 22.74], [-9.34, 4.5, 22.76], [-4.96, 3.61, 24.25], [-7.5, 1.68, 24.24], [-6.85, 3.46, 24.28], [-9.34, 1.84, 24.22], [-5.0, 0.55, 37.51], [-2.49, 1.91, 37.5], [-4.88, 3.24, 37.51], [-2.48, 4.56, 37.5], [-3.32, 3.24, 35.38], [-5.83, 1.9, 35.34], [-3.36, 0.55, 35.34], [-5.83, 4.58, 35.34], [-6.69, 3.24, 33.09], [-4.21, 4.58, 33.09], [-6.69, 0.55, 33.09], [-4.2, 1.9, 33.09], [-5.06, 0.56, 30.9], [-2.56, 1.9, 30.89], [-5.07, 3.24, 30.87], [-2.58, 4.58, 30.88], [-3.46, 3.22, 28.54], [-5.88, 1.92, 28.61], [-3.42, 0.58, 28.66], [-5.94, 4.59, 28.67], [-6.84, 3.39, 26.33], [-4.36, 4.56, 26.48], [-1.81, 3.22, 26.38], [-4.31, 1.79, 26.34], [-0.03, 3.23, 37.51], [-7.46, 4.6, 37.5], [-9.85, 0.55, 37.51], [-7.45, 1.87, 37.5], [-8.29, 0.55, 35.38], [-0.85, 4.58, 35.34], [-8.33, 3.24, 35.34], [-0.85, 1.89, 35.34], [-1.72, 0.55, 33.09], [-9.18, 1.9, 33.09], [-1.72, 3.24, 33.09], [-9.18, 4.58, 33.09], [-0.08, 3.23, 30.91], [-7.55, 4.58, 30.87], [-0.1, 0.54, 30.87], [-7.55, 1.9, 30.87], [-8.38, 0.58, 28.62], [-0.97, 4.55, 28.66], [-8.4, 3.21, 28.62], [-0.96, 1.88, 28.61], [-1.8, 0.47, 26.56], [-9.33, 1.89, 26.38], [-6.84, 0.64, 26.46], [-9.29, 4.61, 26.5]], "relaxed_positions_A": [[-0.1, 0.73, 7.46], [-2.59, 4.64, 7.46], [-1.86, 0.9, 7.29], [-4.35, 4.48, 7.29], [-9.94, 3.57, 8.77], [-2.48, 1.8, 8.77], [-1.89, 3.58, 8.81], [-4.38, 1.79, 8.81], [-0.01, 0.89, 10.38], [-2.49, 4.48, 10.38], [-1.91, 0.91, 10.37], [-4.39, 4.47, 10.36], [-0.01, 3.58, 11.92], [-2.49, 1.79, 11.92], [-1.9, 3.58, 11.92], [-4.39, 1.79, 11.92], [-0.01, 0.9, 13.47], [-2.49, 4.48, 13.47], [-1.91, 0.9, 13.47], [-4.39, 4.48, 13.47], [-0.01, 3.58, 15.02], [-2.49, 1.79, 15.02], [-1.91, 3.58, 15.02], [-4.39, 1.79, 15.02], [-0.01, 0.9, 16.57], [-2.49, 4.48, 16.57], [-1.91, 0.9, 16.57], [-4.39, 4.48, 16.57], [-0.01, 3.58, 18.12], [-2.49, 1.79, 18.12], [-1.91, 3.58, 18.12], [-4.39, 1.79, 18.12], [-0.0, 0.9, 19.67], [-2.49, 4.49, 19.67], [-1.9, 0.91, 19.68], [-4.39, 4.48, 19.67], [-0.01, 3.59, 21.23], [-2.5, 1.83, 21.21], [-1.91, 3.62, 21.24], [-4.39, 1.8, 21.22], [-0.01, 0.9, 22.79], [-2.51, 4.55, 22.78], [-1.89, 0.94, 22.78], [-4.39, 4.52, 22.74], [-9.91, 3.62, 24.3], [-2.53, 1.98, 24.18], [-1.83, 3.68, 24.26], [-4.34, 1.89, 24.19], [-5.07, 0.73, 7.46], [-7.56, 4.64, 7.46], [-6.84, 0.9, 7.29], [-9.32, 4.48, 7.29], [-4.97, 3.57, 8.77], [-7.46, 1.8, 8.77], [-6.87, 3.58, 8.81], [-9.35, 1.79, 8.81], [-4.98, 0.89, 10.38], [-7.47, 4.48, 10.38], [-6.88, 0.91, 10.37], [-9.37, 4.47, 10.36], [-4.98, 3.58, 11.92], [-7.47, 1.79, 11.92], [-6.88, 3.58, 11.92], [-9.36, 1.79, 11.92], [-4.98, 0.9, 13.47], [-7.47, 4.48, 13.47], [-6.88, 0.9, 13.47], [-9.36, 4.48, 13.47], [-4.98, 3.58, 15.02], [-7.47, 1.79, 15.02], [-6.88, 3.58, 15.02], [-9.36, 1.79, 15.02], [-4.98, 0.9, 16.57], [-7.47, 4.48, 16.57], [-6.88, 0.9, 16.57], [-9.36, 4.48, 16.57], [-4.98, 3.58, 18.12], [-7.47, 1.79, 18.12], [-6.88, 3.58, 18.12], [-9.36, 1.79, 18.12], [-4.98, 0.9, 19.67], [-7.47, 4.46, 19.67], [-6.88, 0.88, 19.67], [-9.37, 4.48, 19.67], [-4.98, 3.58, 21.21], [-7.47, 1.76, 21.22], [-6.87, 3.55, 21.22], [-9.37, 1.79, 21.23], [-4.99, 0.91, 22.77], [-7.46, 4.41, 22.78], [-6.87, 0.81, 22.74], [-9.33, 4.5, 22.76], [-4.95, 3.63, 24.27], [-7.5, 1.62, 24.28], [-6.84, 3.41, 24.27], [-9.33, 1.86, 24.24], [-4.98, 0.54, 37.54], [-2.47, 1.91, 37.53], [-4.86, 3.23, 37.54], [-2.46, 4.55, 37.53], [-3.3, 3.24, 35.41], [-5.81, 1.89, 35.37], [-3.34, 0.55, 35.37], [-5.81, 4.57, 35.37], [-6.67, 3.23, 33.12], [-4.19, 4.58, 33.12], [-6.67, 0.55, 33.12], [-4.19, 1.89, 33.12], [-5.05, 0.55, 30.92], [-2.56, 1.89, 30.9], [-5.06, 3.23, 30.9], [-2.56, 4.57, 30.9], [-3.46, 3.22, 28.54], [-5.89, 1.92, 28.66], [-3.42, 0.56, 28.68], [-5.93, 4.58, 28.71], [-6.84, 3.38, 26.33], [-4.39, 4.57, 26.51], [-1.82, 3.2, 26.4], [-4.32, 1.79, 26.37], [-0.01, 3.23, 37.54], [-7.44, 4.59, 37.53], [-9.83, 0.54, 37.54], [-7.43, 1.87, 37.53], [-8.27, 0.55, 35.41], [-0.83, 4.58, 35.37], [-8.31, 3.23, 35.37], [-0.83, 1.89, 35.37], [-1.7, 0.55, 33.12], [-9.16, 1.89, 33.12], [-1.7, 3.23, 33.12], [-9.16, 4.58, 33.12], [-0.07, 3.23, 30.93], [-7.54, 4.58, 30.9], [-0.09, 0.55, 30.9], [-7.53, 1.89, 30.89], [-8.38, 0.57, 28.63], [-0.97, 4.56, 28.68], [-8.4, 3.21, 28.66], [-0.97, 1.88, 28.63], [-1.8, 0.46, 26.56], [-9.33, 1.89, 26.41], [-6.84, 0.61, 26.5], [-9.28, 4.61, 26.53]], "largest_force_eV_per_A": 0.077}, "run_times": ["structure search with the learned potential PET-MAD and D3 (144 atoms): 441 s on 16 vCPUs (AMD EPYC).", "r²SCAN+rVV10 potentials and edges of a bulk crystal in our DFT code (4 atoms): 4 s on 16 vCPUs (AMD EPYC).", "HSE06 band edges of a bulk crystal in our DFT code (4 atoms): 8 s on 16 vCPUs (Intel Xeon).", "r²SCAN+rVV10 relaxation of a slab in our DFT code, 3 runs (48 to 144 atoms): 41 to 336 s each on 16 vCPUs (AMD EPYC).", "r²SCAN+rVV10 single point of a slab in our DFT code, 3 runs (48 to 144 atoms): 58 to 241 s each on 16 vCPUs (AMD EPYC, Intel Xeon)."]}